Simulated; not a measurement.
{"series": "The cleavage of fcc crystals on (1 1 1), with Zn on their sites, 1 in 4 cells", "what_changes": "the crystal", "about": "These values are gathered from the members' own records, and the series may have further members that aren't given here. A pair of members is compared in the methods that have both. The methods disagree on it if two put it in opposite orders, each by more than any stated margin, and it's otherwise too close to tell if one is within that margin. Signs are counted likewise. A percentage is null where the mean size is within the margin. Agreement between methods doesn't show that they're right.", "quantities": [{"quantity": "the change in the relaxed work of separation, in eV for each guest", "methods_and_checks": ["The work of separation is the energy to part the crystal at a cut, per unit area, and so is the sum of the two new faces' energies. The rigid one moves the two sides apart with no atom relaxed, and the traction is its slope with the opening. The relaxed work's change for each guest is the guest's energy on the new face less that in the crystal, which is the segregation energy in Rice and Wang's theory of embrittlement. A negative one weakens the crystal. The number of guests is fixed, as in a fast fracture, and every cell is neutral. r²SCAN relaxed a member in VASP 6.6.1 (a patched build), and any other functional is a single point on its structures, strained to its own lattice but for HSE06 and r²SCAN+rVV10. On the cases calculated so far, the main method missed its check against published measurements, most of them taken from abstracts or at second hand: against solutes' measured enthalpies of segregation to elements' surfaces, the sign was right in 63 of 69. The size was off by 85% (0.33 eV) at the median of 30, and typically 1.7 times the measured one, and the order was right in 87% of the pairs whose measurements differ by over 30%."], "members": [{"member": "Al", "r2SCAN": -0.09, "PBEsol": -0.06, "RPBE": -0.14, "r2SCAN+rVV10": -0.07}, {"member": "Cu", "r2SCAN": -0.28, "PBEsol": -0.28, "RPBE": -0.22, "r2SCAN+rVV10": -0.29}, {"member": "Rh", "note": "From either of two starts, a single point for PBEsol's value kept under half the moments of the state that it repeats, so it may be another magnetic state's. From either of two starts, a single point for RPBE's value kept under half the moments of the state that it repeats, so it may be another magnetic state's. r²SCAN gave the host's atoms at the faces moments of up to 0.4 μB, though the crystal isn't a magnet. It tends to overstate metals' magnetism.", "r2SCAN": -0.35, "PBEsol": -0.44, "RPBE": -0.38, "r2SCAN+rVV10": -0.41}, {"member": "Ir", "r2SCAN": -0.26, "PBEsol": -0.34, "RPBE": -0.33, "r2SCAN+rVV10": -0.32}], "agreement": {"margin": 0.03, "all methods": {"on_each_member's_sign": {"agree": 4, "disagree": 0}, "on_each_pair's_order": {"agree": 5, "disagree": 0, "too_close_to_tell": 1}}, "PBEsol against r2SCAN": {"on_each_member's_sign": {"agree": 4, "disagree": 0}, "on_each_pair's_order": {"agree": 5, "disagree": 0, "too_close_to_tell": 1}, "mean_difference": -0.035, "mean_absolute_difference_as_percent_of_the_mean_size": 20.4, "mean_absolute_difference_in_changes_between_members_as_percent_of_their_mean_size": 55.0}, "RPBE against r2SCAN": {"on_each_member's_sign": {"agree": 4, "disagree": 0}, "on_each_pair's_order": {"agree": 5, "disagree": 0, "too_close_to_tell": 1}, "mean_difference": -0.0225, "mean_absolute_difference_as_percent_of_the_mean_size": 21.4, "mean_absolute_difference_in_changes_between_members_as_percent_of_their_mean_size": 51.3}, "r2SCAN+rVV10 against r2SCAN": {"on_each_member's_sign": {"agree": 4, "disagree": 0}, "on_each_pair's_order": {"agree": 5, "disagree": 0, "too_close_to_tell": 1}, "mean_difference": -0.0275, "mean_absolute_difference_as_percent_of_the_mean_size": 15.3, "mean_absolute_difference_in_changes_between_members_as_percent_of_their_mean_size": 36.3}}}, {"quantity": "the change in the peak of the rigid traction, in per cent", "methods_and_checks": ["The work of separation is the energy to part the crystal at a cut, per unit area, and so is the sum of the two new faces' energies. The rigid one moves the two sides apart with no atom relaxed, and the traction is its slope with the opening. The relaxed work's change for each guest is the guest's energy on the new face less that in the crystal, which is the segregation energy in Rice and Wang's theory of embrittlement. A negative one weakens the crystal. The number of guests is fixed, as in a fast fracture, and every cell is neutral. r²SCAN relaxed a member in VASP 6.6.1 (a patched build), and any other functional is a single point on its structures, strained to its own lattice but for HSE06 and r²SCAN+rVV10. On the cases calculated so far, the main method missed its check against published measurements, most of them taken from abstracts or at second hand: against solutes' measured enthalpies of segregation to elements' surfaces, the sign was right in 63 of 69. The size was off by 85% (0.33 eV) at the median of 30, and typically 1.7 times the measured one, and the order was right in 87% of the pairs whose measurements differ by over 30%."], "members": [{"member": "Al", "r2SCAN": -2.8, "PBEsol": 0.2, "RPBE": -3.3, "r2SCAN+rVV10": -2.1}, {"member": "Cu", "r2SCAN": -5.8, "PBEsol": -6.2, "RPBE": -6.5, "r2SCAN+rVV10": -5.3}, {"member": "Rh", "note": "From either of two starts, a single point for PBEsol's value kept under half the moments of the state that it repeats, so it may be another magnetic state's. From either of two starts, a single point for RPBE's value kept under half the moments of the state that it repeats, so it may be another magnetic state's. r²SCAN gave the host's atoms at the faces moments of up to 0.4 μB, though the crystal isn't a magnet. It tends to overstate metals' magnetism.", "r2SCAN": -5.4, "PBEsol": -6.9, "RPBE": -7.4, "r2SCAN+rVV10": -5.4}, {"member": "Ir", "r2SCAN": -5.6, "PBEsol": -6.6, "RPBE": -7.1, "r2SCAN+rVV10": -5.6}], "agreement": {"margin": 1.0, "all methods": {"on_each_member's_sign": {"agree": 3, "disagree": 0, "too_close_to_tell": 1}, "on_each_pair's_order": {"agree": 3, "disagree": 0, "too_close_to_tell": 3}}, "PBEsol against r2SCAN": {"on_each_member's_sign": {"agree": 3, "disagree": 0, "too_close_to_tell": 1}, "on_each_pair's_order": {"agree": 3, "disagree": 0, "too_close_to_tell": 3}, "mean_difference": 0.025, "mean_absolute_difference_as_percent_of_the_mean_size": 30.1, "mean_absolute_difference_in_changes_between_members_as_percent_of_their_mean_size": 153.3}, "RPBE against r2SCAN": {"on_each_member's_sign": {"agree": 4, "disagree": 0}, "on_each_pair's_order": {"agree": 3, "disagree": 0, "too_close_to_tell": 3}, "mean_difference": -1.18, "mean_absolute_difference_as_percent_of_the_mean_size": 24.0, "mean_absolute_difference_in_changes_between_members_as_percent_of_their_mean_size": 57.6}, "r2SCAN+rVV10 against r2SCAN": {"on_each_member's_sign": {"agree": 4, "disagree": 0}, "on_each_pair's_order": {"agree": 3, "disagree": 0, "too_close_to_tell": 3}, "mean_difference": 0.3, "mean_absolute_difference_as_percent_of_the_mean_size": 6.1, "mean_absolute_difference_in_changes_between_members_as_percent_of_their_mean_size": 28.3}}}]}